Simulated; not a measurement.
{"series": "Diffusion of the Hf interstitial, at charge +4, along grain boundaries of HfO2 (monoclinic)", "what_changes": "the boundary", "about": "These values are gathered from the members' own records, and the series may have further members that aren't given here. A pair of members is compared in the methods that have both. The methods disagree on it if two put it in opposite orders, each by more than any stated margin, and it's otherwise too close to tell if one is within that margin. Signs are counted likewise. A percentage is null where the mean size is within the margin. Agreement between methods doesn't show that they're right.", "quantities": [{"quantity": "migration barrier in the easiest direction, in eV", "methods_and_checks": ["r²SCAN forms and saddles in the DFT code, from a learned potential's search, with the other methods as single points on those structures, scaled to their own lattices. They're at 0 K, with one defect in a small periodic cell. Each migration barrier counts from the lowest state in its own cell, so a boundary that binds the mover can have a higher one than the crystal and still carry more. A migration barrier leaves out the cost of forming the defect. A charged cell has no correction for its images. No antisites were sought. DD-PBE0 is a dielectric-dependent hybrid, whose share of exact exchange, 0.22, is one over r²SCAN's electronic permittivity of the host. This sort missed its lab check, of migration barriers in oxides. The mean error of r²SCAN was 2.69 eV for 6 measured activation energies, none in HfO₂ (75% of their size, with all of ours too low). Differences between movers in one oxide were off by 2.33 eV, or 166% of their measured size. A measured one can include the cost of forming the defect, which a migration barrier doesn't."], "members": [{"member": "(100) twin boundary", "r²SCAN": 2.14, "HSE06": 2.11, "DD-PBE0": 2.09, "PBEsol": 2.11}, {"member": "(110) twin boundary", "r²SCAN": 1.62, "HSE06": 1.61, "DD-PBE0": 1.59, "PBEsol": 1.61}, {"member": "(101) twin boundary", "r²SCAN": 1.16, "HSE06": 1.21, "DD-PBE0": 1.19, "PBEsol": 1.07}, {"member": "(011) twin boundary", "note": "For the Hf interstitial, at the boundary: the two grains differ in potential, which draws its charge to one side, and which a real boundary's space charge would partly screen.", "r²SCAN": 1.69, "HSE06": 1.68, "DD-PBE0": 1.66, "PBEsol": 1.57}, {"member": "(-111) twin boundary", "note": "For the Hf interstitial, at the boundary: the two grains differ in potential, which draws its charge to one side, and which a real boundary's space charge would partly screen.", "r²SCAN": 2.56, "HSE06": 2.49, "DD-PBE0": 2.48, "PBEsol": 2.48}], "agreement": {"margin": 0.05, "all methods": {"on_each_member's_sign": {"agree": 5, "disagree": 0}, "on_each_pair's_order": {"agree": 9, "disagree": 0, "too_close_to_tell": 1}}, "HSE06 against r²SCAN": {"on_each_member's_sign": {"agree": 5, "disagree": 0}, "on_each_pair's_order": {"agree": 10, "disagree": 0}, "mean_difference": -0.014, "mean_absolute_difference_as_percent_of_the_mean_size": 1.9, "mean_absolute_difference_in_changes_between_members_as_percent_of_their_mean_size": 7.8}, "DD-PBE0 against r²SCAN": {"on_each_member's_sign": {"agree": 5, "disagree": 0}, "on_each_pair's_order": {"agree": 10, "disagree": 0}, "mean_difference": -0.032, "mean_absolute_difference_as_percent_of_the_mean_size": 2.4, "mean_absolute_difference_in_changes_between_members_as_percent_of_their_mean_size": 7.2}, "PBEsol against r²SCAN": {"on_each_member's_sign": {"agree": 5, "disagree": 0}, "on_each_pair's_order": {"agree": 9, "disagree": 0, "too_close_to_tell": 1}, "mean_difference": -0.066, "mean_absolute_difference_as_percent_of_the_mean_size": 3.6, "mean_absolute_difference_in_changes_between_members_as_percent_of_their_mean_size": 8.4}}}, {"quantity": "migration barrier in the easiest direction less the perfect crystal's, in eV", "methods_and_checks": ["r²SCAN forms and saddles in the DFT code, from a learned potential's search, with the other methods as single points on those structures, scaled to their own lattices. They're at 0 K, with one defect in a small periodic cell. Each migration barrier counts from the lowest state in its own cell, so a boundary that binds the mover can have a higher one than the crystal and still carry more. A migration barrier leaves out the cost of forming the defect. A charged cell has no correction for its images. No antisites were sought. DD-PBE0 is a dielectric-dependent hybrid, whose share of exact exchange, 0.22, is one over r²SCAN's electronic permittivity of the host. This sort missed its lab check, of migration barriers in oxides. The mean error of r²SCAN was 2.69 eV for 6 measured activation energies, none in HfO₂ (75% of their size, with all of ours too low). Differences between movers in one oxide were off by 2.33 eV, or 166% of their measured size. A measured one can include the cost of forming the defect, which a migration barrier doesn't."], "members": [{"member": "(100) twin boundary", "r²SCAN": -0.14, "HSE06": -0.17, "DD-PBE0": -0.16, "PBEsol": -0.07}, {"member": "(110) twin boundary", "r²SCAN": -0.66, "HSE06": -0.67, "DD-PBE0": -0.66, "PBEsol": -0.57}, {"member": "(101) twin boundary", "r²SCAN": -1.13, "HSE06": -1.07, "DD-PBE0": -1.06, "PBEsol": -1.11}, {"member": "(011) twin boundary", "note": "For the Hf interstitial, at the boundary: the two grains differ in potential, which draws its charge to one side, and which a real boundary's space charge would partly screen.", "r²SCAN": -0.59, "HSE06": -0.6, "DD-PBE0": -0.59, "PBEsol": -0.61}, {"member": "(-111) twin boundary", "note": "For the Hf interstitial, at the boundary: the two grains differ in potential, which draws its charge to one side, and which a real boundary's space charge would partly screen.", "r²SCAN": 0.28, "HSE06": 0.21, "DD-PBE0": 0.22, "PBEsol": 0.29}], "agreement": {"margin": 0.05, "all methods": {"on_each_member's_sign": {"agree": 5, "disagree": 0}, "on_each_pair's_order": {"agree": 9, "disagree": 0, "too_close_to_tell": 1}}, "HSE06 against r²SCAN": {"on_each_member's_sign": {"agree": 5, "disagree": 0}, "on_each_pair's_order": {"agree": 10, "disagree": 0}, "mean_difference": -0.012, "mean_absolute_difference_as_percent_of_the_mean_size": 6.4, "mean_absolute_difference_in_changes_between_members_as_percent_of_their_mean_size": 8.4}, "DD-PBE0 against r²SCAN": {"on_each_member's_sign": {"agree": 5, "disagree": 0}, "on_each_pair's_order": {"agree": 10, "disagree": 0}, "mean_difference": -0.002, "mean_absolute_difference_as_percent_of_the_mean_size": 5.4, "mean_absolute_difference_in_changes_between_members_as_percent_of_their_mean_size": 8.4}, "PBEsol against r²SCAN": {"on_each_member's_sign": {"agree": 5, "disagree": 0}, "on_each_pair's_order": {"agree": 9, "disagree": 0, "too_close_to_tell": 1}, "mean_difference": 0.034, "mean_absolute_difference_as_percent_of_the_mean_size": 7.5, "mean_absolute_difference_in_changes_between_members_as_percent_of_their_mean_size": 8.4}}}]}